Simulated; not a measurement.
{"formula": "Ge(PO4)F", "space_group": "Pnma", "property": "effective masses", "method": {"name": "r²SCAN without spin–orbit coupling or phonons, as the bare bands' conductivity masses, averaged over each edge's carriers at 300 K", "program": "The DFT code and BoltzTraP2 26.3.1", "known_error": "We have no test on bands as narrow as its holes', whose masses depend strongly on the functional, and whose real carriers often hop as small polarons, while in our tests the electrons' masses of 12 semiconductors were 8% off HSE06's."}, "notes": ["A carrier's mass is the harmonic mean over directions.", "The distance to the next band is the least at one k-point, among the states within 0.1 eV of the edge.", "The remaining notes are on the crystal's structure and ground state.", "The gap in r²SCAN is typically 20 to 30% too narrow, by our tests."], "structure": {"cell": {"a": 7.194, "b": 6.029, "c": 7.07}, "sites": [["Ge", "4c", 0.127, 0.25, 0.2471], ["P", "4c", 0.3718, 0.25, 0.6191], ["O", "4c", 0.0514, 0.25, 0.9986], ["O", "4c", 0.1985, 0.25, 0.4945], ["O", "8d", 0.13, 0.5514, 0.2538], ["F", "4c", 0.3785, 0.25, 0.1622]], "relaxed_in": "r²SCAN", "starting_structure": "a guess, made by putting other elements into another crystal's structure, and relaxing or resizing it with learned potentials"}, "values": {"electron_mass_mₑ": 0.51, "electron_masses_by_direction_mₑ": {"along b": 0.37, "along a": 0.57, "along c": 0.69}, "electron_density_of_states_mass_mₑ": 0.52, "effective_density_of_conduction_states_at_300_K_per_cm3": 9.3e+18, "conduction_bottom_at": "Γ", "distance_to_the_next_conduction_band_eV": 1.32, "hole_mass_mₑ": 3.9, "hole_masses_by_direction_mₑ": {"along b": 1.6, "along c": 12, "along a": 18}, "hole_density_of_states_mass_mₑ": 6.3, "effective_density_of_valence_states_at_300_K_per_cm3": 4e+20, "valence_top_at": "Γ", "distance_to_the_next_valence_band_eV": 0.0}, "ground_state": {"method": "r²SCAN", "program": "dft", "energy_above_hull_meV_per_atom": 0, "magnetic_order": "none"}, "run_times": {"this_property": ["r²SCAN single point with band energies, 6 runs (28 atoms, 36 k-points): from 11 s (bands at 39 k-points) to 23 s (bands at 320 k-points) on 16 vCPUs (AMD EPYC), summing to 1.8 min.", "BoltzTraP2, band interpolation and Boltzmann transport (28 atoms, 6 bands, 536 irreducible k-points): 13 s on 4 vCPUs (AMD EPYC).", "Together these used 29 vCPU-minutes."]}}